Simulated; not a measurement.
{"material": "Fm-3m Ir₂P(111) on P2₁/m Zn₃Mo₂O₉(001)", "family": "metals on semiconductors and insulators", "design": {"substrate": "Zn3Mo2O9", "film": "Ir2P", "fit": 1}, "method": "One abrupt interface between two stoichiometric slabs in vacuum, at 0 K, with the film strained to the substrate. Indices are on the axes of each space group's standard setting. Each crystal was relaxed beforehand in r²SCAN+rVV10 in VASP. The learned potential PET-MAD ranked its faces and endings, and with D3 chose the arrangement, and but for magnetic metals and some other magnets set the film's thinning and inner displacements and each slab's far face, which DFT holds as they are. r²SCAN+rVV10 in our DFT code (PAW, 480 eV, dipole correction) relaxed up to 6 Å on each side of the interface, and the same atoms of each slab alone, for up to three pairs of endings. The values are those of the pair with the highest work of separation less the cost of its two cuts, which is the potential's less what the bare slabs gain in DFT. Band edges are those of the unstrained bulk crystals in HSE06, plus any spin–orbit shift from r²SCAN in VASP, lined up by the atoms' potentials in each slab's middle, and followed to the interface along any field there.", "check_against_measurements": {"summary": "The barriers were compared with published measurements on 249 pairs, whatever face was measured and with a pair's two barriers related by its measured gap, and were 0.45 eV off for electrons and 0.53 for holes (root mean square), with the largest misses on wide gaps. Their differences between two substrates under one metal beat predicting none, though for electrons only narrowly without the gaps of over 5 eV, but those between two metals on one substrate didn't: they were 0.44 eV off against 0.38, though 70% of those measured at 0.2 eV or more had the right sign. The works were compared with those of 62 pairs, mostly from liquid drops on ceramics or glass and then raised by 28% (the median by which the solid metals' calculated surface energies exceed their liquids' measured surface tensions), and were 0.76 J/m² too high on average, most of all on nitrides, SiC and diamond, and their differences were worse than predicting none (1.04 against 0.54 J/m²). The dipole is unchecked. Where two metals' barriers were calculated to differ by 0.65 eV or more, the measured difference was typically a third of that, so a ranking of metals is the calculation's, and may not hold in real contacts. The 25 electron barriers that were calculated at 0.6 eV or less, with 1.5 eV or more for holes, were 0.5 eV too low on average. About a fifth of the library was added after this comparison: most of its magnets, ordered alloys and semimetals, every crystal of over 24 atoms, and those with Pr, Nd or a noble gas. Eleven electron barriers with those metals, seven of them Cr's, were then 0.77 eV off, or 0.43 without Cr on BN, which was 2.2 eV too low. Three more were stopped unfinished.", "properties": {"electron barrier": {"bar": "missed, with an error in a change of substrate of 0.63 eV, against a bar of 0.40 and 1.31 for predicting no change", "least_change_taken_as_resolved": "0.65 eV"}, "hole barrier": {"bar": "missed, with an error in a change of substrate of 0.80 eV, against a bar of 0.40 and 1.71 for predicting no change", "least_change_taken_as_resolved": "0.8 eV"}}, "failed": {"a barrier's change between two metals on one substrate": "an error of 0.44 eV, against a bar of 0.40 and 0.38 for predicting no change", "work of separation": "an error in a change of 1.04 J/m², against a bar of 0.45 and 0.54 for predicting no change"}}, "known_limit": "Against measurements of liquid metals on crystals with a gap, this method's works of separation did worse than predicting no change. They are those of ideal, clean faces, and can be many times the measured ones, above all on diamond, SiC and nitrides.", "warnings": ["Only those faces of Zn₃Mo₂O₉ that have small cells were tried, so it may have one of lower energy.", "Nothing tests how far the two crystals would react in time, or whether this interface could be grown. Other faces, endings or oxygen contents can give very different values."], "substrate": {"formula": "Zn3Mo2O9", "space_group": "P2_1/m", "lattice_lengths_A": [7.721, 7.091, 8.348], "face": "(001)", "cells_in_the_ending": 1, "outer_planes_before_relaxing": "O, Zn₂O₄ at 0.4 Å, Mo₂O at 0.9 Å, O₂ at 2.4 Å", "on_the_relaxed_bare_face": "each element's outermost atom lies at a depth of 0.0 Å for O, 0.5 Å for Zn and 0.8 Å for Mo", "hse06_gap_eV": 4.4, "r2scan_rvv10_gap_without_spin_orbit_coupling_eV": 3.17, "spin_orbit_coupling_included": true, "bare_ionisation_energy_eV": 7.6, "bare_electron_affinity_eV": 3.19}, "film": {"formula": "Ir2P", "space_group": "Fm-3m", "lattice_lengths_A": [5.531, 5.531, 5.531], "face": "(111)", "cells_in_the_ending": 1, "outer_planes_before_relaxing": "Ir, P at 0.8 Å, Ir at 1.6 Å", "on_the_relaxed_bare_face": "each element's outermost atom lies at a depth of 0.0 Å for Ir and 0.6 Å for P", "note": "The lattice lengths are the unstrained crystal's, and the bare levels the strained film's.", "bare_work_function_eV": 5.12}, "fit": "4 cells of Ir₂P(111) on 1 of Zn₃Mo₂O₉(001), with [1-21] along [010], in 54.8 Å² and 132 atoms; the film is strained by +4.7% and −1.3% in the plane and −1.9% along its normal", "values": {"electron_barrier_eV": 1.84, "hole_barrier_eV": 2.56, "work_of_separation_J_per_m2": 1.07, "shortest_distance_across_A": 2.11, "interface_dipole_eV": 0.09}, "standard_errors": {}, "definitions": {"electron_barrier_eV": "The substrate's conduction edge less the Fermi level.", "hole_barrier_eV": "The Fermi level less the substrate's valence edge.", "work_of_separation_J_per_m2": "The energy to part the interface into two relaxed slabs, with the film still strained.", "shortest_distance_across_A": "The shortest distance between an atom of the substrate and one of the film.", "interface_dipole_eV": "How far joining raises the film's levels against the substrate's, from where a common vacuum level puts them."}, "search": ["the learned potential PET-MAD, with D3's dispersion, relaxed 30 placings of 3 pairs of endings, and has a work of separation of 1.14 J/m² for this one", "Zn₃Mo₂O₉ ends, before relaxing and in one cell of its face, in O, Zn₂O₄ at 0.4 Å, Mo₂O at 0.9 Å, O₂ at 2.4 Å", "Ir₂P ends, before relaxing and in one cell of its face, in Ir, P at 0.8 Å, Ir at 1.6 Å"], "other_endings": ["in the same DFT with Zn₃Mo₂O₉ ending in Zn₂O₂, O at 1.2 Å, Zn₂O₄ at 1.6 Å, Mo₂O at 2.1 Å, which ranks 0.20 J/m² behind: electron barrier 1.56 eV, hole barrier 2.84 eV, dipole +0.66 eV and work of separation 0.87 J/m², with a bare ionisation energy of 7.30 eV for Zn₃Mo₂O₉ and Ir–O nearest across (its joined cell's furthest atom, of Zn, moved 0.81 Å)", "in the same DFT with Zn₃Mo₂O₉ ending in O₂, Mo₂O at 1.9 Å, Zn₂O₄ at 2.4 Å, O at 2.8 Å (the cut goes through a plane of O₃, and leaves it partly filled, with O₂), which ranks 0.52 J/m² behind: electron barrier 0.75 eV, hole barrier 3.65 eV, dipole −0.15 eV and work of separation 0.52 J/m², with a bare ionisation energy of 8.92 eV for Zn₃Mo₂O₉ and Ir–O nearest across (its joined cell's furthest atom, of Zn, moved 0.68 Å)"], "bonding": "shortest distance across 2.11 Å (Ir–O, the film's atom first); contacts within 1.17 times their covalent radii and 0.7 Å of both atoms' shortest: Ir–O 5.5 per nm² at 2.11–2.16 Å, Ir–Zn 3.7 per nm² at 2.55–2.57 Å", "structure": {"cell_A": [[7.091, 0.0, 0.0], [0.0, 7.721, 0.0], [0.0, 0.0, 48.0]], "symbols": "O Zn Zn O O O O Zn O O Zn O Mo Mo O O O O Mo Mo O Zn O O Zn O O O O Zn Zn O O O O Zn O O Zn O Mo Mo O O O O Mo Mo O Zn O O Zn O O O O Zn Zn O O O O Zn O O Zn O Mo Mo O O O O Mo Mo O Zn O O Zn O O O Ir P Ir Ir P Ir Ir P Ir Ir P Ir Ir P Ir Ir P Ir Ir P Ir Ir P Ir Ir P Ir Ir P Ir Ir P Ir Ir P Ir Ir P Ir Ir P Ir Ir P Ir Ir P Ir", "substrate_atoms": 84, "positions_from_the_learned_potential_A": [[5.32, 3.38, 7.28], [3.54, 3.96, 7.44], [7.09, 3.96, 7.44], [1.77, 4.56, 7.36], [5.31, 0.16, 8.41], [0.33, 2.29, 8.71], [3.21, 2.29, 8.72], [5.32, 2.07, 8.71], [6.76, 5.46, 8.92], [3.87, 5.46, 8.93], [1.77, 5.65, 8.96], [1.77, 7.57, 9.12], [5.32, 6.41, 9.35], [1.77, 1.56, 9.46], [5.32, 2.2, 10.68], [1.77, 5.05, 10.84], [5.32, 6.8, 11.06], [1.77, 1.8, 11.19], [5.32, 2.43, 12.42], [1.77, 5.43, 12.55], [5.32, 4.16, 12.71], [5.32, 6.09, 12.88], [0.34, 6.39, 12.99], [3.21, 6.39, 12.99], [1.77, 1.99, 13.12], [6.75, 1.67, 13.16], [3.89, 1.67, 13.16], [1.77, 3.92, 13.46], [5.32, 7.02, 14.59], [3.55, 0.07, 14.64], [0.0, 0.07, 14.64], [1.77, 0.83, 14.69], [5.32, 3.94, 15.82], [0.34, 6.18, 16.12], [3.2, 6.18, 16.12], [5.32, 5.86, 16.16], [6.75, 1.47, 16.29], [3.89, 1.47, 16.29], [1.77, 1.77, 16.4], [1.77, 3.69, 16.57], [5.32, 2.43, 16.73], [1.77, 5.43, 16.86], [5.32, 6.0, 18.1], [1.77, 1.16, 18.25], [5.32, 2.8, 18.44], [1.77, 5.68, 18.6], [5.32, 6.25, 19.83], [1.77, 1.53, 19.97], [5.32, 0.27, 20.13], [5.32, 2.19, 20.3], [0.34, 2.49, 20.41], [3.21, 2.49, 20.41], [1.77, 5.82, 20.54], [6.75, 5.5, 20.58], [3.89, 5.5, 20.58], [1.77, 0.02, 20.88], [5.32, 3.13, 22.01], [3.55, 3.89, 22.06], [0.0, 3.89, 22.06], [1.77, 4.66, 22.1], [5.32, 0.04, 23.24], [0.26, 2.28, 23.68], [3.1, 2.2, 23.38], [5.27, 1.95, 23.53], [6.79, 5.32, 23.85], [3.93, 5.32, 23.65], [1.79, 5.57, 23.82], [1.69, 7.48, 24.02], [5.32, 6.28, 24.18], [1.75, 1.49, 24.28], [4.9, 2.34, 25.39], [2.16, 4.89, 25.66], [5.15, 6.74, 25.87], [1.94, 1.75, 26.01], [5.28, 2.6, 27.07], [1.87, 5.33, 27.33], [5.77, 4.27, 27.24], [5.74, 6.24, 27.65], [0.6, 6.55, 27.33], [3.35, 6.0, 28.06], [1.56, 1.65, 27.89], [6.61, 1.52, 27.46], [3.76, 2.2, 28.04], [1.4, 3.76, 28.15], [6.04, 4.45, 40.72], [3.68, 0.59, 40.12], [4.82, 6.38, 39.23], [3.55, 0.59, 37.71], [4.7, 6.38, 36.91], [5.87, 4.45, 36.15], [4.63, 6.39, 34.58], [5.8, 4.46, 33.82], [3.4, 0.58, 33.02], [5.68, 4.45, 31.49], [3.35, 4.45, 30.73], [4.48, 6.39, 29.85], [6.04, 0.59, 40.72], [3.68, 4.45, 40.12], [4.82, 2.52, 39.23], [3.55, 4.45, 37.71], [4.7, 2.52, 36.91], [5.87, 0.59, 36.15], [4.63, 2.51, 34.57], [5.8, 0.58, 33.8], [3.42, 4.45, 33.07], [5.64, 0.55, 31.45], [3.28, 0.57, 30.64], [4.48, 2.54, 29.95], [2.49, 6.38, 40.72], [0.13, 2.52, 40.12], [1.27, 0.59, 39.23], [0.01, 2.52, 37.71], [1.16, 0.59, 36.91], [2.33, 6.38, 36.15], [1.07, 0.59, 34.57], [2.24, 6.39, 33.81], [6.94, 2.51, 32.98], [2.18, 6.34, 31.49], [6.77, 6.39, 30.56], [0.98, 0.62, 30.12], [2.49, 2.52, 40.72], [0.13, 6.38, 40.12], [1.27, 4.45, 39.23], [0.01, 6.38, 37.71], [1.16, 4.45, 36.91], [2.33, 2.52, 36.15], [1.07, 4.45, 34.57], [2.25, 2.52, 33.82], [6.95, 6.39, 32.99], [2.19, 2.54, 31.53], [6.77, 2.49, 30.59], [0.91, 4.45, 30.03]], "relaxed_positions_A": [[5.32, 3.38, 7.28], [3.54, 3.96, 7.44], [7.09, 3.96, 7.44], [1.77, 4.56, 7.36], [5.31, 0.16, 8.41], [0.33, 2.29, 8.71], [3.21, 2.29, 8.72], [5.32, 2.07, 8.71], [6.76, 5.46, 8.92], [3.87, 5.46, 8.93], [1.77, 5.65, 8.96], [1.77, 7.57, 9.12], [5.32, 6.41, 9.35], [1.77, 1.56, 9.46], [5.32, 2.2, 10.68], [1.77, 5.05, 10.84], [5.32, 6.8, 11.06], [1.77, 1.8, 11.19], [5.32, 2.43, 12.42], [1.77, 5.43, 12.55], [5.32, 4.16, 12.71], [5.32, 6.09, 12.88], [0.34, 6.39, 12.99], [3.21, 6.39, 12.99], [1.77, 1.99, 13.12], [6.75, 1.67, 13.16], [3.89, 1.67, 13.16], [1.77, 3.92, 13.46], [5.32, 7.02, 14.59], [3.55, 0.07, 14.64], [0.0, 0.07, 14.64], [1.77, 0.83, 14.69], [5.32, 3.94, 15.82], [0.34, 6.18, 16.12], [3.2, 6.18, 16.12], [5.32, 5.86, 16.16], [6.75, 1.47, 16.29], [3.89, 1.47, 16.29], [1.77, 1.77, 16.4], [1.77, 3.69, 16.57], [5.32, 2.43, 16.73], [1.77, 5.43, 16.86], [5.32, 6.0, 18.1], [1.77, 1.16, 18.25], [5.32, 2.8, 18.44], [1.77, 5.68, 18.6], [5.32, 6.25, 19.83], [1.77, 1.53, 19.97], [5.32, 0.27, 20.13], [5.32, 2.19, 20.3], [0.34, 2.49, 20.41], [3.21, 2.49, 20.41], [1.77, 5.82, 20.54], [6.75, 5.5, 20.58], [3.89, 5.5, 20.58], [1.77, 0.02, 20.88], [5.32, 3.13, 22.01], [3.55, 3.89, 22.06], [0.0, 3.89, 22.06], [1.77, 4.66, 22.1], [5.32, 0.04, 23.24], [0.26, 2.29, 23.65], [3.09, 2.24, 23.39], [5.27, 1.95, 23.54], [6.79, 5.32, 23.84], [3.94, 5.31, 23.62], [1.8, 5.59, 23.82], [1.7, 7.51, 24.02], [5.32, 6.27, 24.17], [1.74, 1.52, 24.28], [4.92, 2.17, 25.42], [2.21, 4.96, 25.64], [5.15, 6.7, 25.86], [1.9, 1.8, 26.01], [5.25, 2.5, 27.1], [1.91, 5.39, 27.32], [5.64, 4.21, 27.23], [5.7, 6.15, 27.67], [0.55, 6.51, 27.36], [3.33, 6.12, 28.09], [1.59, 1.74, 27.94], [6.63, 1.53, 27.57], [3.74, 2.07, 28.08], [1.47, 3.84, 28.16], [5.93, 4.43, 40.79], [3.58, 0.57, 40.19], [4.71, 6.37, 39.31], [3.45, 0.57, 37.79], [4.6, 6.37, 36.99], [5.77, 4.44, 36.23], [4.55, 6.38, 34.64], [5.7, 4.43, 33.91], [3.28, 0.56, 33.05], [5.59, 4.44, 31.62], [3.35, 4.41, 30.84], [4.49, 6.33, 29.91], [5.93, 0.57, 40.79], [3.58, 4.44, 40.19], [4.71, 2.51, 39.31], [3.45, 4.43, 37.79], [4.6, 2.51, 36.99], [5.77, 0.58, 36.23], [4.54, 2.49, 34.64], [5.7, 0.57, 33.87], [3.29, 4.44, 33.17], [5.57, 0.54, 31.51], [3.21, 0.55, 30.71], [4.46, 2.54, 30.02], [2.39, 6.36, 40.79], [0.03, 2.51, 40.19], [1.17, 0.57, 39.31], [-0.09, 2.5, 37.79], [1.05, 0.58, 36.99], [2.22, 6.37, 36.23], [0.99, 0.59, 34.64], [2.13, 6.37, 33.87], [6.84, 2.47, 33.06], [2.09, 6.27, 31.48], [6.73, 6.37, 30.72], [0.93, 0.61, 30.15], [2.39, 2.5, 40.79], [0.03, 6.37, 40.19], [1.17, 4.44, 39.31], [-0.09, 6.36, 37.79], [1.05, 4.44, 36.99], [2.22, 2.51, 36.23], [0.95, 4.43, 34.64], [2.15, 2.5, 33.88], [6.87, 6.38, 33.08], [2.07, 2.58, 31.54], [6.72, 2.47, 30.71], [0.63, 4.43, 30.01]], "largest_force_eV_per_A": 0.054}, "run_times": ["structure search with the learned potential PET-MAD and D3 (132 atoms): 666 s on 16 vCPUs (AMD EPYC).", "r²SCAN+rVV10 potentials and edges of a bulk crystal in our DFT code (28 atoms): 9 s on 16 vCPUs (AMD EPYC).", "HSE06 band edges of a bulk crystal in our DFT code (28 atoms): 12 s on 60 vCPUs (AMD EPYC).", "r²SCAN+rVV10 relaxation of a slab in our DFT code, 7 runs (48 to 132 atoms): 33 to 445 s each on 16 vCPUs (AMD EPYC, Intel Xeon).", "r²SCAN+rVV10 single point of a slab in our DFT code, 6 runs (48 to 132 atoms): 33 to 388 s each on 16 vCPUs (AMD EPYC, Intel Xeon).", "r²SCAN+rVV10 single point of a slab in our DFT code (132 atoms): 159 s on 60 vCPUs (Intel Xeon)."]}